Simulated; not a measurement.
{"series": "Competing phases: perovskite BaTiO₃ with n times 1 Pb for Ba, with its cations in a quasi-random order, stress-free", "what_changes": "the share", "about": "These values are gathered from the members' own records, and the series may have further members that aren't given here. A pair of members is compared in the methods that have both. The methods disagree on it if two put it in opposite orders, each by more than any stated margin, and it's otherwise too close to tell if one is within that margin. Signs are counted likewise. A percentage is null where the mean size is within the margin. Agreement between methods doesn't show that they're right.", "quantities": [{"quantity": "its energy over the compounds into which it could split, in meV per formula unit", "methods_and_checks": ["DFT in VASP at 0 K, in small ordered cells, from structures that the learned potential PET-MAD proposed. Each functional has its own relaxations, but for HSE06, which is on the r²SCAN+rVV10 structures. For such cells it has no check against measurements. A doped cell is one arrangement in one shape of cell, either of which can decide the sign of a change."], "members": [{"member": "n = 1 in 8 formula units, Ba₇PbTi₈O₂₄", "r²SCAN+rVV10": 9.3, "PBEsol": 7.1, "LDA": 5.3, "HSE06": 17.4}, {"member": "n = 2 in 8 formula units, Ba₆Pb₂Ti₈O₂₄", "note": "As the cell repeats, its added Pb atoms form endless rows of sites under 4 Å apart.", "r²SCAN+rVV10": 16.0, "PBEsol": 12.7, "LDA": 9.2, "HSE06": 27.3}, {"member": "n = 4 in 8 formula units, Ba₄Pb₄Ti₈O₂₄", "note": "As the cell repeats, its added Pb atoms form an endless network of sites under 4 Å apart.", "r²SCAN+rVV10": 13.6, "PBEsol": 10.3, "LDA": 7.5, "HSE06": 22.4}, {"member": "n = 6 in 8 formula units, Ba₂Pb₆Ti₈O₂₄", "note": "As the cell repeats, its remaining Ba atoms form endless rows of sites under 4 Å apart.", "r²SCAN+rVV10": 14.1, "PBEsol": 12.5, "LDA": 9.3, "HSE06": 23.3}], "agreement": {"margin": 1.5, "all methods": {"on_each_member's_sign": {"agree": 4, "disagree": 0}, "on_each_pair's_order": {"agree": 4, "disagree": 0, "too_close_to_tell": 2}}, "PBEsol against r²SCAN+rVV10": {"on_each_member's_sign": {"agree": 4, "disagree": 0}, "on_each_pair's_order": {"agree": 4, "disagree": 0, "too_close_to_tell": 2}, "mean_difference": -2.6, "mean_absolute_difference_as_percent_of_the_mean_size": 19.6, "mean_absolute_difference_in_changes_between_members_as_percent_of_their_mean_size": 30.1}, "LDA against r²SCAN+rVV10": {"on_each_member's_sign": {"agree": 4, "disagree": 0}, "on_each_pair's_order": {"agree": 4, "disagree": 0, "too_close_to_tell": 2}, "mean_difference": -5.42, "mean_absolute_difference_as_percent_of_the_mean_size": 40.9, "mean_absolute_difference_in_changes_between_members_as_percent_of_their_mean_size": 47.1}, "HSE06 against r²SCAN+rVV10": {"on_each_member's_sign": {"agree": 4, "disagree": 0}, "on_each_pair's_order": {"agree": 5, "disagree": 0, "too_close_to_tell": 1}, "mean_difference": 9.35, "mean_absolute_difference_as_percent_of_the_mean_size": 70.6, "mean_absolute_difference_in_changes_between_members_as_percent_of_their_mean_size": 48.5}}}]}